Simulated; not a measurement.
{"formula": "BaSr12", "space_group": "I4/m", "property": "orbital make-up of the electronic states", "method": {"name": "r²SCAN, with Löwdin's projections of the states", "program": "our DFT code", "known_error": "In our tests on 61 crystals, our DFT code and VASP agreed within 0.05 eV on a centre and 1 point on a share nine times in ten, but another choice of orbitals often changes a share by 10 to 60% of itself, and typically moves a centre by 0.1 eV, or by 0.3 for an early metal's d and 0.7 for a metal's p."}, "notes": ["Our DFT code projects the states on free atoms' orbitals, made orthogonal by Löwdin's method, and our own script averages over energy, so counts and shares are approximate.", "A shell's centre is the mean energy of the middle 80% of its filled states, over all its element's atoms, and its marks are the means around their 10% and 90% points. Its count includes its share of the bonds, so a formally empty shell has one too.", "Energies are from the Fermi level, and states are counted down to −17 eV. A shell may have gaps between its marks, so its centre is a mean and needn't be a level. Weight in a distant band can pull a mark far out, and the centre too.", "Densities of states are of both spins, and are converged to about 5%, except beside narrow peaks and in dips. Those at the Fermi level are averaged over about 0.1 eV, so beside a steep edge they take in its tail.", "The rest of the states lies in shells that aren't named, such as most elements' outer s, or in no orbital, as between the atoms. Most metals' empty p shells aren't projected on, so their neighbours' counts and shares take in part of that weight.", "The empty d shells of Ba and Sr are projected on for the shares, and not for the counts.", "The d shells of Ba and Sr are wide enough to take in part of the neighbours' states, so their weight at the Fermi level can be too high.", "These states are calculated without spin–orbit coupling, which would split Ba 5p."], "caution": "The crystal's structure or ground state is in some doubt; see the notes after the results.", "values": {"filled_shells": {"Ba 5p": {"electrons_per_atom": 6.0, "centre_eV": -14.75, "lower_mark_eV": -14.8, "upper_mark_eV": -14.7}}, "states_at_the_fermi_level_per_eV_per_atom": 0.75, "mean_states_per_eV_per_atom_in_ranges_from_the_fermi_level": {"−1.5 to 0 eV": 0.86, "−0.3 to 0 eV": 0.73, "0 to 0.3 eV": 1.45, "0 to 1.5 eV": 1.87}, "shares_at_the_fermi_level_percent": {"Sr 4d": 68, "Ba 5d": 9, "the rest": 23}, "states_at_the_fermi_level_per_eV_per_atom_of_its_element": {"Ba 5d": 0.91, "Sr 4d": 0.55}}, "structure": {"cell": {"a": 15.739, "c": 6.097}, "sites": [["Ba", "2a", 0, 0, 0], ["Sr", "8h", 0.0754, 0.3842, 0], ["Sr", "8h", 0.1554, 0.7677, 0], ["Sr", "8h", 0.305, 0.5376, 0]], "relaxed_in": "r²SCAN", "starting_structure": "a guess, made by putting other elements into another crystal's structure, and relaxing or resizing it with learned potentials"}, "ground_state": {"method": "r²SCAN", "program": "our DFT code", "energy_above_hull_meV_per_atom": 10, "magnetic_order": "ferromagnetic"}, "notes_on_the_results": {"notes": ["Within 1.5 eV of the Fermi level the density of states, per eV and atom and averaged over about 0.1 eV, is highest (2.28) at +0.35 eV. Within 1.5 eV of the Fermi level it is lowest (0.61) at the lower end of that range.", "The remaining notes are on the crystal's structure and ground state.", "DFT often gives a metal weak moments that the real one lacks, so this one's may not be real."]}, "run_times": {"this_property": ["Our DFT code, r²SCAN single point with density of states, 6 runs (13 atoms, 12×12×12 k-mesh for the density of states, spin-polarised): from 8.9 min (6×6×6 k-mesh) to 32 min (10×10×10 k-mesh) on 16 vCPUs (AMD EPYC), summing to 97 min.", "Our DFT code, r²SCAN single point with density of states, 2 runs (13 atoms, 10×10×10 k-mesh, 12×12×12 k-mesh for the density of states, spin-polarised): 32 min each on 32 vCPUs (Intel Xeon).", "Together these used 60 vCPU-hours.", "Of these, the runs added for the analysis of the shells (methods run: r²SCAN) used 31 vCPU-hours.", "Of these, the runs added for the analysis of the Fermi level (methods run: r²SCAN) used 29 vCPU-hours.", "A calculation may also rest on runs that weren't added for it."]}}